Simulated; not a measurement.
{"formula": "La7Pt5In6Ge3", "space_group": "P-6", "property": "orbital make-up of the electronic states", "method": {"name": "r²SCAN, with Löwdin's projections of the states", "program": "our DFT code", "known_error": "In our tests on 61 crystals, our DFT code and VASP agreed within 0.05 eV on a centre and 1 point on a share nine times in ten, but another choice of orbitals often changes a share by 10 to 60% of itself, and typically moves a centre by 0.1 eV, or by 0.3 for an early metal's d and 0.7 for a metal's p."}, "notes": ["Our DFT code projects the states on free atoms' orbitals, made orthogonal by Löwdin's method, and our own script averages over energy, so counts and shares are approximate.", "A shell's centre is the mean energy of the middle 80% of its filled states, over all its element's atoms, and its marks are the means around their 10% and 90% points. Its count includes its share of the bonds, so a formally empty shell has one too.", "Energies are from the Fermi level, and states are counted down to −12 eV, or −17 for La 5d, In 5s, In 5p, Ge 4s and Ge 4p. A shell may have gaps between its marks, so its centre is a mean and needn't be a level. Weight in a distant band can pull a mark far out, and the centre too.", "Densities of states are of both spins, and are converged to about 5%, except beside narrow peaks and in dips. Those at the Fermi level are averaged over about 0.1 eV, so beside a steep edge they take in its tail.", "The rest of the states lies in shells that aren't named, such as most elements' outer s, or in no orbital, as between the atoms. Most metals' empty p shells aren't projected on, so their neighbours' counts and shares take in part of that weight.", "The d shell of La is wide enough to take in part of the neighbours' states, so its weight in the filled states and at the Fermi level can be too high.", "The f shell of La is empty in the free atom, so its count is mixed in from other states, and its weight in the filled states and at the Fermi level depends much on the projection.", "These states are calculated without spin–orbit coupling, which would split In 5p and Pt 5d."], "structure": {"cell": {"a": 11.804, "c": 4.283}, "sites": [["La", "1a", 0, 0, 0], ["La", "3j", 0.0743, 0.3803, 0], ["La", "3j", 0.3791, 0.297, 0], ["Pt", "1c", "1/3", "2/3", 0], ["Pt", "1e", "2/3", "1/3", 0], ["Pt", "3k", 0.252, 0.086, 0.5], ["In", "3k", 0.1647, 0.6452, 0.5], ["In", "3k", 0.5182, 0.1672, 0.5], ["Ge", "3k", 0.0818, 0.8427, 0.5]], "relaxed_in": "r²SCAN", "starting_structure": "a guess, made by putting other elements into another crystal's structure, and relaxing or resizing it with learned potentials"}, "values": {"filled_shells": {"La 5d": {"electrons_per_atom": 2.1, "centre_eV": -2.42, "lower_mark_eV": -6.3, "upper_mark_eV": -0.4}, "La 4f": {"electrons_per_atom": 0.2, "centre_eV": -1.77, "lower_mark_eV": -4.3, "upper_mark_eV": -0.3}, "Pt 5d": {"electrons_per_atom": 8.9, "centre_eV": -3.47, "lower_mark_eV": -4.5, "upper_mark_eV": -2.2}, "In 5s": {"electrons_per_atom": 1.2, "centre_eV": -5.62, "lower_mark_eV": -7.9, "upper_mark_eV": -2.1}, "In 5p": {"electrons_per_atom": 2.0, "centre_eV": -2.43, "lower_mark_eV": -6.1, "upper_mark_eV": -0.4}, "Ge 4s": {"electrons_per_atom": 1.3, "centre_eV": -8.54, "lower_mark_eV": -9.3, "upper_mark_eV": -3.8}, "Ge 4p": {"electrons_per_atom": 2.9, "centre_eV": -2.39, "lower_mark_eV": -5.0, "upper_mark_eV": -0.5}}, "states_at_the_fermi_level_per_eV_per_atom": 0.47, "mean_states_per_eV_per_atom_in_ranges_from_the_fermi_level": {"−1.5 to 0 eV": 0.62, "−0.3 to 0 eV": 0.47, "0 to 0.3 eV": 0.43, "0 to 1.5 eV": 0.55}, "shares_at_the_fermi_level_percent": {"La 5d": 46, "In 5p": 25, "Pt 5d": 6, "Ge 4p": 6, "La 4f": 4, "In 5s": 1, "the rest": 11}, "states_at_the_fermi_level_per_eV_per_atom_of_its_element": {"La 5d": 0.64, "La 4f": 0.062, "Pt 5d": 0.12, "In 5s": 0.014, "In 5p": 0.41, "Ge 4s": 0.007, "Ge 4p": 0.19}}, "ground_state": {"method": "r²SCAN", "program": "our DFT code", "energy_above_hull_meV_per_atom": 0, "magnetic_order": "none"}, "notes_on_the_results": {"notes": ["Within 1.5 eV of the Fermi level the density of states, per eV and atom and averaged over about 0.1 eV, is highest (0.85) at −0.60 eV. It stays above half of that from −1.73 to +0.18 eV, which reaches beyond those 1.5 eV. Within 1.5 eV of the Fermi level it is lowest (0.39) at +0.85 eV."]}, "run_times": {"this_property": ["Our DFT code, r²SCAN single point with density of states (21 atoms, 128 k-points, 735-point k-mesh for the density of states): 3.2 min on 16 vCPUs (Intel Xeon)."]}}